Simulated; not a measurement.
{"formula": "Gd3Au4Al2", "space_group": "C2/m", "property": "plasma frequency and Fermi velocity", "method": {"name": "r²SCAN", "program": "The DFT code and BoltzTraP2 26.3.1", "known_error": "In our tests on 28 metals, its plasma frequencies missed the measured ones by 13% in the median and were mostly too high, most of all in the magnets Fe and FeSn, at 1.7 and 2.6 times the measured."}, "notes": ["BoltzTraP2 interpolated the bands from 3326 irreducible k-points. The sums over the Fermi surface are at 300 K, without spin–orbit coupling. The plasma frequency is Drude's, unscreened. All electrons are taken to have one mean free path λ, which isn't calculated. Correlations that make electrons heavier are left out.", "These are the figures of the magnetic order that is given, and can change much with that order.", "The remaining notes are on the crystal's structure and ground state.", "r²SCAN can choose the wrong magnetic order in a metal."], "structure": {"cell": {"a": 10.909, "b": 4.529, "c": 8.682, "beta": 114.89}, "sites": [["Gd", "2a", 0, 0, 0], ["Gd", "4i", 0.3587, 0, 0.3099], ["Au", "4i", 0.0853, 0, 0.4061], ["Au", "4i", 0.2837, 0, 0.9266], ["Al", "4i", 0.3411, 0, 0.6679]], "relaxed_in": "r²SCAN", "starting_structure": "a guess, made by putting other elements into another crystal's structure, and relaxing or resizing it with learned potentials"}, "values": {"plasma_frequency_eV": 2.99, "rms_fermi_velocity_1e5_m_per_s": 3.82, "resistivity_times_mean_free_path_1e-16_ohm_m2": 22.5, "lowest_plasma_frequency_eV": 2.3, "highest_plasma_frequency_eV": 3.68, "resistivity_times_mean_free_path_along_best_axis_1e-16_ohm_m2": 15.6, "resistivity_times_mean_free_path_along_worst_axis_1e-16_ohm_m2": 36.5}, "ground_state": {"method": "r²SCAN", "program": "dft", "energy_above_hull_meV_per_atom": 0, "magnetic_order": "antiferromagnetic"}, "notes_on_the_results": {"notes": ["The plasma frequency is 3.68 eV along b, 2.84 at 16° from the normal to the bc plane and 2.30 at 16° from c, with a root mean square of 2.99. On their own k-mesh, these sums have 0.51 states per eV and atom at the Fermi level.", "The resistivity times λ is 15.6 × 10⁻¹⁶ Ω m² along b, 23.8 at 13° from the normal to the bc plane and 36.5 at 13° from c, with a harmonic mean of 22.5."]}, "run_times": {"this_property": ["r²SCAN single point with band energies, 17 runs (18 atoms, 270 k-points, spin-polarised): from 34 s (bands at 58 k-points) to 6.5 min (bands at 400 k-points) on 16 vCPUs, summing to 41 min.", "BoltzTraP2, band interpolation and Boltzmann transport, 4 runs (18 atoms, 18 bands): from 3 s (157 irreducible k-points) to 9 s (1,202 irreducible k-points) on 4 vCPUs (Intel Xeon), summing to 21 s.", "BoltzTraP2, band interpolation and Boltzmann transport (18 atoms, 18 bands, 3,326 irreducible k-points): 25 s on 32 vCPUs (AMD EPYC).", "Together these used 11 vCPU-hours."]}}